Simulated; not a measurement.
{"series": "Single impacts of Ar on fluorinated monoclinic HfO₂(-111), with 18.3 F per nm², along the normal, aimed at point 1 of an evenly scattered sequence", "what_changes": "the impact's energy", "about": "These values are gathered from the members' own records, and the series may have further members that aren't given here. A pair of members is compared in the methods that have both. The methods disagree on it if two put it in opposite orders, each by more than any stated margin, and it's otherwise too close to tell if one is within that margin. Signs are counted likewise. A percentage is null where the mean size is within the margin. Agreement between methods doesn't show that they're right.", "quantities": [{"quantity": "the share of its energy that the projectile takes away, in %", "methods_and_checks": ["Each value is from one trajectory of a neutral atom into a slab at rest, by Born–Oppenheimer dynamics in VASP in the functional that is named. It hasn't been checked against measurements. The periodic cells are small, which can change what leaves and the damage. Such cells were tested against much larger ones with Ar, on a learned potential. Where either cell lost an atom off its top, both lost as many in about 70%. The counts of broken bonds differed by 28% of their mean. Bonds are judged by distance."], "members": [{"member": "15 eV", "note": "In r²SCAN: The Ar is reflected, and keeps 2.49 eV (16.6% of its energy). Nothing else leaves within 262 fs. Once relaxed, atoms of the slab that have moved by over 1 Å: none. The furthest move is 0.69 Å. Bonds between its remaining atoms that are broken: 1 Hf–F. New ones: none. That is only a rearrangement, within 0.2 eV of the untouched slab's energy. Its own record lists a doubt.", "r²SCAN": 16.6}, {"member": "25 eV", "note": "In r²SCAN: The Ar is reflected, and keeps 3.08 eV (12.3% of its energy). Nothing else leaves within 248 fs. Once relaxed, atoms of the slab that have moved by over 1 Å: none. The furthest move is 0.74 Å. Bonds between its remaining atoms that are broken: 1 Hf–F. New ones: none. That is only a rearrangement, within 0.2 eV of the untouched slab's energy.", "r²SCAN": 12.3}, {"member": "35 eV", "note": "In r²SCAN: The Ar is reflected, and keeps 4.75 eV (13.6% of its energy). Nothing else leaves within 275 fs. No bond is left broken or new.", "r²SCAN": 13.6}, {"member": "50 eV", "note": "In r²SCAN: The Ar is still trapped at the end, and once relaxed lies 1.5 Å beneath the host's top, 2.51 Å from the nearest O. Nothing leaves within 332 fs. Once relaxed, atoms of the slab that have moved by over 1 Å: 1 O (it began 1.7 Å beneath the host's top). The furthest move is 1.78 Å. Bonds between its remaining atoms that are broken: 4 Hf–O. New ones: 3 Hf–O (2.15 to 2.37 Å).", "r²SCAN": 0.0}, {"member": "75 eV", "note": "In r²SCAN: The Ar hasn't left by the end, when it's 2.9 Å above the host's top, with 0.1 eV of kinetic energy. Once relaxed it lies 3.0 Å above the host's top, 3.32 Å from the nearest F. Knocked off the top: HfF₄. Once relaxed, atoms of the slab that have moved by over 1 Å: 1 Hf, 1 O and 7 F (the deepest began 1.4 Å beneath the host's top), of which 3 took a like atom's place. The furthest move is 2.73 Å. Bonds between its remaining atoms that are broken: 6 Hf–F and 1 Hf–O. New ones: 5 Hf–F and 3 Hf–O (2.06 to 2.56 Å). Its own record lists a doubt."}]}, {"quantity": "the projectile's greatest depth beneath the host's highest atom, in Å", "methods_and_checks": ["Each value is from one trajectory of a neutral atom into a slab at rest, by Born–Oppenheimer dynamics in VASP in the functional that is named. It hasn't been checked against measurements."], "members": [{"member": "15 eV", "note": "Its own record lists a doubt.", "r²SCAN": -0.88}, {"member": "25 eV", "r²SCAN": -0.43}, {"member": "35 eV", "r²SCAN": 0.02}, {"member": "50 eV", "r²SCAN": 1.91}, {"member": "75 eV", "note": "Its own record lists a doubt.", "r²SCAN": 2.17}]}, {"quantity": "the greatest kinetic energy of any of the slab's atoms, in eV", "methods_and_checks": ["Each value is from one trajectory of a neutral atom into a slab at rest, by Born–Oppenheimer dynamics in VASP in the functional that is named. It hasn't been checked against measurements."], "members": [{"member": "15 eV", "note": "Its own record lists a doubt.", "r²SCAN": 3.4}, {"member": "25 eV", "r²SCAN": 5.59}, {"member": "35 eV", "r²SCAN": 7.33}, {"member": "50 eV", "r²SCAN": 9.48}, {"member": "75 eV", "note": "Its own record lists a doubt.", "r²SCAN": 17.85}]}, {"quantity": "the potential energy at the step with the greatest force on the projectile, in eV", "methods_and_checks": ["Single points in VASP on structures from one r²SCAN trajectory for each member, counted from the slab at rest and the projectile far away. All the methods share those structures, and what an impact leaves is partly chance, so their agreement doesn't make a jump between members a trend. No such energy has been checked against a measurement."], "members": [{"member": "15 eV", "note": "Its own record lists a doubt.", "r²SCAN": 3.84, "r²SCAN+rVV10": 3.67, "PBEsol": 3.61, "RPBE": 4.4}, {"member": "25 eV", "r²SCAN": 5.65, "r²SCAN+rVV10": 5.47, "PBEsol": 5.31, "RPBE": 6.24}, {"member": "35 eV", "r²SCAN": 7.29, "r²SCAN+rVV10": 7.1, "PBEsol": 6.86, "RPBE": 7.91}, {"member": "50 eV", "r²SCAN": 21.88, "r²SCAN+rVV10": 21.61, "PBEsol": 20.7, "RPBE": 23.06}, {"member": "75 eV", "note": "Its own record lists a doubt.", "r²SCAN": 25.4, "r²SCAN+rVV10": 25.14, "PBEsol": 24.07, "RPBE": 26.55}], "agreement": {"margin": 0.2, "all methods": {"on_each_member's_sign": {"agree": 5, "disagree": 0}, "on_each_pair's_order": {"agree": 10, "disagree": 0}}, "r²SCAN+rVV10 against r²SCAN": {"on_each_member's_sign": {"agree": 5, "disagree": 0}, "on_each_pair's_order": {"agree": 10, "disagree": 0}, "mean_difference": -0.214, "mean_absolute_difference_as_percent_of_the_mean_size": 1.7, "mean_absolute_difference_in_changes_between_members_as_percent_of_their_mean_size": 0.5}, "PBEsol against r²SCAN": {"on_each_member's_sign": {"agree": 5, "disagree": 0}, "on_each_pair's_order": {"agree": 10, "disagree": 0}, "mean_difference": -0.702, "mean_absolute_difference_as_percent_of_the_mean_size": 5.5, "mean_absolute_difference_in_changes_between_members_as_percent_of_their_mean_size": 5.1}, "RPBE against r²SCAN": {"on_each_member's_sign": {"agree": 5, "disagree": 0}, "on_each_pair's_order": {"agree": 10, "disagree": 0}, "mean_difference": 0.82, "mean_absolute_difference_as_percent_of_the_mean_size": 6.4, "mean_absolute_difference_in_changes_between_members_as_percent_of_their_mean_size": 3.0}}}, {"quantity": "the lasting energy of the relaxed slab and of all that left it, in eV", "methods_and_checks": ["Single points in VASP on structures from one r²SCAN trajectory for each member, counted from the slab at rest and the projectile far away. All the methods share those structures, and what an impact leaves is partly chance, so their agreement doesn't make a jump between members a trend. No such energy has been checked against a measurement. The periodic cells are small, which can change what leaves and the damage. Such cells were tested against much larger ones with Ar, on a learned potential. Where either cell lost an atom off its top, both lost as many in about 70%. The counts of broken bonds differed by 28% of their mean. Bonds are judged by distance."], "members": [{"member": "15 eV", "note": "Its own record lists a doubt.", "r²SCAN": -0.02, "r²SCAN+rVV10": 0.02, "PBEsol": 0.0, "RPBE": -0.17}, {"member": "25 eV", "r²SCAN": -0.01, "r²SCAN+rVV10": 0.02, "PBEsol": 0.01, "RPBE": -0.15}, {"member": "35 eV", "note": "No bond is left broken or new."}, {"member": "50 eV", "r²SCAN": 7.52, "r²SCAN+rVV10": 7.51, "PBEsol": 7.06, "RPBE": 6.67}, {"member": "75 eV", "note": "Its own record lists a doubt.", "r²SCAN": 3.09, "r²SCAN+rVV10": 3.75, "PBEsol": 2.58, "RPBE": 0.35}], "agreement": {"margin": 0.3, "all methods": {"on_each_member's_sign": {"agree": 2, "disagree": 0, "too_close_to_tell": 2}, "on_each_pair's_order": {"agree": 5, "disagree": 0, "too_close_to_tell": 1}}, "r²SCAN+rVV10 against r²SCAN": {"on_each_member's_sign": {"agree": 2, "disagree": 0, "too_close_to_tell": 2}, "on_each_pair's_order": {"agree": 5, "disagree": 0, "too_close_to_tell": 1}, "mean_difference": 0.18, "mean_absolute_difference_as_percent_of_the_mean_size": 7.0, "mean_absolute_difference_in_changes_between_members_as_percent_of_their_mean_size": 7.9}, "PBEsol against r²SCAN": {"on_each_member's_sign": {"agree": 2, "disagree": 0, "too_close_to_tell": 2}, "on_each_pair's_order": {"agree": 5, "disagree": 0, "too_close_to_tell": 1}, "mean_difference": -0.232, "mean_absolute_difference_as_percent_of_the_mean_size": 9.5, "mean_absolute_difference_in_changes_between_members_as_percent_of_their_mean_size": 8.0}, "RPBE against r²SCAN": {"on_each_member's_sign": {"agree": 2, "disagree": 0, "too_close_to_tell": 2}, "on_each_pair's_order": {"agree": 5, "disagree": 0, "too_close_to_tell": 1}, "mean_difference": -0.97, "mean_absolute_difference_as_percent_of_the_mean_size": 36.5, "mean_absolute_difference_in_changes_between_members_as_percent_of_their_mean_size": 33.0}}}]}